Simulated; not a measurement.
{"formula": "Sc2PO", "space_group": "R-3m", "property": "orbital make-up of the electronic states", "method": {"name": "r²SCAN, with Löwdin's projections of the states", "program": "our DFT code", "known_error": "In our tests on 61 crystals, our DFT code and VASP agreed within 0.05 eV on a centre and 1 point on a share nine times in ten, but another choice of orbitals often changes a share by 10 to 60% of itself, and typically moves a centre by 0.1 eV, or by 0.3 for an early metal's d and 0.7 for a metal's p."}, "notes": ["Our DFT code projects the states on free atoms' orbitals, made orthogonal by Löwdin's method, and our own script averages over energy, so counts and shares are approximate.", "A shell's centre is the mean energy of the middle 80% of its filled states, over all its element's atoms, and its marks are the means around their 10% and 90% points. Its count includes its share of the bonds, so a formally empty shell has one too.", "What a shell has below the lowest energy that is counted, as in the 2s bands of N, O and F, is left out, so its count can be short.", "Energies are from the Fermi level, and states are counted down to −12 eV. A shell may have gaps between its marks, so its centre is a mean and needn't be a level. Weight in a distant band can pull a mark far out, and the centre too.", "Densities of states are of both spins, and are converged to about 5%, except beside narrow peaks and in dips. Those at the Fermi level are averaged over about 0.1 eV, so beside a steep edge they take in its tail.", "The rest of the states lies in shells that aren't named, such as most elements' outer s, or in no orbital, as between the atoms. Most metals' empty p shells aren't projected on, so their neighbours' counts and shares take in part of that weight.", "The d shell of Sc is wide enough to take in part of the neighbours' states, so its weight in the filled states and at the Fermi level can be too high."], "structure": {"cell": {"a": 3.464, "c": 16.923}, "sites": [["Sc", "6c", 0, 0, 0.2406], ["P", "3a", 0, 0, 0], ["O", "3b", 0, 0, 0.5]], "relaxed_in": "r²SCAN", "starting_structure": "a guess, made by putting other elements into a known structure and scaling its cell"}, "values": {"filled_shells": {"Sc 3d": {"electrons_per_atom": 1.8, "centre_eV": -3.56, "lower_mark_eV": -7.9, "upper_mark_eV": -0.4}, "P 3p": {"electrons_per_atom": 4.0, "centre_eV": -3.61, "lower_mark_eV": -5.4, "upper_mark_eV": -2.0}, "O 2p": {"electrons_per_atom": 5.0, "centre_eV": -6.21, "lower_mark_eV": -6.9, "upper_mark_eV": -5.0}}, "states_at_the_fermi_level_per_eV_per_atom": 0.35, "mean_states_per_eV_per_atom_in_ranges_from_the_fermi_level": {"−1.5 to 0 eV": 0.18, "−0.3 to 0 eV": 0.32, "0 to 0.3 eV": 0.36, "0 to 1.5 eV": 0.56}, "shares_at_the_fermi_level_percent": {"Sc 3d": 83, "P 3p": 6, "O 2p": 5, "the rest": 6}, "states_at_the_fermi_level_per_eV_per_atom_of_its_element": {"Sc 3d": 0.58, "P 3p": 0.081, "O 2p": 0.069}}, "ground_state": {"method": "r²SCAN", "program": "our DFT code", "energy_above_hull_meV_per_atom": 210, "magnetic_order": "none"}, "notes_on_the_results": {"notes": ["Within 1.5 eV of the Fermi level the density of states, per eV and atom and averaged over about 0.1 eV, is highest (0.85) at +1.30 eV. Within 1.5 eV of the Fermi level it is lowest (0.10) at −1.15 eV."]}, "run_times": {"this_property": ["Our DFT code, r²SCAN single point with density of states (4 atoms, 12×12×12 k-mesh, 22×22×22 k-mesh for the density of states): 8 s on 16 vCPUs (AMD EPYC)."]}}